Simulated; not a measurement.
{"series": "The (010) films of NiSi (MnP type), with H on the upper face", "what_changes": "the thickness", "about": "These values are gathered from the members' own records, and the series may have further members that aren't given here. A pair of members is compared in the methods that have both. The methods disagree on it if two put it in opposite orders, each by more than any stated margin, and it's otherwise too close to tell if one is within that margin. Signs are counted likewise. A percentage is null where the mean size is within the margin. Agreement between methods doesn't show that they're right.", "quantities": [{"quantity": "the ballistic conductance per area along [100], in 1/(fΩ m²)", "methods_and_checks": ["Plane-wave DFT in VASP, for perfect, free-standing cuts through the crystal, relaxed in r²SCAN, and scaled to each other method's lattice. The cover has one atom in each repeat of the bare film, or 3.5 per nm². It's perfectly ordered, so it changes the bands but scatters nothing. Its atoms lie 5.1 Å apart, in rows that are 5.6 Å apart and run at 0° to [100] and 90° to [001]. Sizes are nominal. The ballistic conductance counts the open channels at 300 K, and isn't a resistivity. It hasn't been checked against measurements."], "members": [{"member": "0.67 nm, of Ni8HSi8", "r²SCAN": 0.489, "PBEsol": 0.502, "RPBE": 0.5}, {"member": "1.17 nm, of Ni14HSi14", "r²SCAN": 0.501, "PBEsol": 0.502, "RPBE": 0.488}, {"member": "1.84 nm, of Ni22HSi22", "r²SCAN": 0.505, "PBEsol": 0.506, "RPBE": 0.486}, {"member": "3.00 nm, of Ni36HSi36", "r²SCAN": 0.519, "PBEsol": 0.52, "RPBE": 0.499}], "agreement": {"margin": 0.02, "all methods": {"on_each_member's_sign": {"agree": 4, "disagree": 0}, "on_each_pair's_order": {"agree": 0, "disagree": 0, "too_close_to_tell": 6}}, "PBEsol against r²SCAN": {"on_each_member's_sign": {"agree": 4, "disagree": 0}, "on_each_pair's_order": {"agree": 0, "disagree": 0, "too_close_to_tell": 6}, "mean_difference": 0.004, "mean_absolute_difference_as_percent_of_the_mean_size": 0.8, "mean_absolute_difference_in_changes_between_members_as_percent_of_their_mean_size": null}, "RPBE against r²SCAN": {"on_each_member's_sign": {"agree": 4, "disagree": 0}, "on_each_pair's_order": {"agree": 0, "disagree": 0, "too_close_to_tell": 6}, "mean_difference": -0.0103, "mean_absolute_difference_as_percent_of_the_mean_size": 3.1, "mean_absolute_difference_in_changes_between_members_as_percent_of_their_mean_size": null}}}, {"quantity": "the ballistic conductance per area along [001], in 1/(fΩ m²)", "methods_and_checks": ["Plane-wave DFT in VASP, for perfect, free-standing cuts through the crystal, relaxed in r²SCAN, and scaled to each other method's lattice. The cover has one atom in each repeat of the bare film, or 3.5 per nm². It's perfectly ordered, so it changes the bands but scatters nothing. Its atoms lie 5.1 Å apart, in rows that are 5.6 Å apart and run at 0° to [100] and 90° to [001]. Sizes are nominal. The ballistic conductance counts the open channels at 300 K, and isn't a resistivity. It hasn't been checked against measurements."], "members": [{"member": "0.67 nm, of Ni8HSi8", "r²SCAN": 0.346, "PBEsol": 0.346, "RPBE": 0.322}, {"member": "1.17 nm, of Ni14HSi14", "r²SCAN": 0.357, "PBEsol": 0.363, "RPBE": 0.351}, {"member": "1.84 nm, of Ni22HSi22", "r²SCAN": 0.35, "PBEsol": 0.353, "RPBE": 0.345}, {"member": "3.00 nm, of Ni36HSi36", "r²SCAN": 0.354, "PBEsol": 0.36, "RPBE": 0.353}], "agreement": {"margin": 0.02, "all methods": {"on_each_member's_sign": {"agree": 4, "disagree": 0}, "on_each_pair's_order": {"agree": 0, "disagree": 0, "too_close_to_tell": 6}}, "PBEsol against r²SCAN": {"on_each_member's_sign": {"agree": 4, "disagree": 0}, "on_each_pair's_order": {"agree": 0, "disagree": 0, "too_close_to_tell": 6}, "mean_difference": 0.00375, "mean_absolute_difference_as_percent_of_the_mean_size": 1.1, "mean_absolute_difference_in_changes_between_members_as_percent_of_their_mean_size": null}, "RPBE against r²SCAN": {"on_each_member's_sign": {"agree": 4, "disagree": 0}, "on_each_pair's_order": {"agree": 0, "disagree": 0, "too_close_to_tell": 6}, "mean_difference": -0.009, "mean_absolute_difference_as_percent_of_the_mean_size": 2.6, "mean_absolute_difference_in_changes_between_members_as_percent_of_their_mean_size": null}}}, {"quantity": "the adsorption energy over half a molecule, in eV", "methods_and_checks": ["Plane-wave DFT in VASP, for perfect, free-standing cuts through the crystal, relaxed in r²SCAN, and scaled to each other method's lattice. The cover has one atom in each repeat of the bare film, or 3.5 per nm². It's perfectly ordered, so it changes the bands but scatters nothing. Its atoms lie 5.1 Å apart, in rows that are 5.6 Å apart and run at 0° to [100] and 90° to [001]. Sizes are nominal. The ballistic conductance counts the open channels at 300 K, and isn't a resistivity. It hasn't been checked against measurements."], "members": [{"member": "0.67 nm, of Ni8HSi8", "r²SCAN": -0.51, "PBEsol": -0.46, "RPBE": -0.35}, {"member": "1.17 nm, of Ni14HSi14", "r²SCAN": -0.52, "PBEsol": -0.46, "RPBE": -0.36}, {"member": "1.84 nm, of Ni22HSi22", "r²SCAN": -0.53, "PBEsol": -0.48, "RPBE": -0.37}, {"member": "3.00 nm, of Ni36HSi36", "r²SCAN": -0.52, "PBEsol": -0.47, "RPBE": -0.36}], "agreement": {"margin": 0.03, "all methods": {"on_each_member's_sign": {"agree": 4, "disagree": 0}, "on_each_pair's_order": {"agree": 0, "disagree": 0, "too_close_to_tell": 6}}, "PBEsol against r²SCAN": {"on_each_member's_sign": {"agree": 4, "disagree": 0}, "on_each_pair's_order": {"agree": 0, "disagree": 0, "too_close_to_tell": 6}, "mean_difference": 0.0525, "mean_absolute_difference_as_percent_of_the_mean_size": 10.1, "mean_absolute_difference_in_changes_between_members_as_percent_of_their_mean_size": null}, "RPBE against r²SCAN": {"on_each_member's_sign": {"agree": 4, "disagree": 0}, "on_each_pair's_order": {"agree": 0, "disagree": 0, "too_close_to_tell": 6}, "mean_difference": 0.16, "mean_absolute_difference_as_percent_of_the_mean_size": 30.8, "mean_absolute_difference_in_changes_between_members_as_percent_of_their_mean_size": null}}}]}